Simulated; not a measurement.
{"series": "Selective deposition: Ru(PhEt)(Et-chd) [(1-ethyl-1,4-cyclohexadiene)(ethylbenzene)ruthenium] on a layer of each inhibitor on bare TiN(100)", "what_changes": "the inhibitor", "about": "These values are gathered from the members' own records, and the series may have further members that aren't given here. A pair of members is compared in the methods that have both. The methods disagree on it if two put it in opposite orders, each by more than any stated margin, and it's otherwise too close to tell if one is within that margin. Signs are counted likewise. A percentage is null where the mean size is within the margin. Agreement between methods doesn't show that they're right.", "quantities": [{"quantity": "the whole precursor's adsorption energy on the full layer, in eV", "methods_and_checks": ["Plane-wave PAW DFT on slabs in the DFT code. Learned potentials proposed the structures, r²SCAN+rVV10 converged them, and any other method is a single point on those. Energies have no zero-point terms. Each member has the fastest of its searched reactions, by transition-state theory at 250 °C and 10 Pa, so the sort can change along the series. A product can fall back until its by-product leaves, or until a further step uses it up, which is assumed to take a second. An H atom that splits off an arriving molecule on a metal is assumed not to return. The layer is one packing in a small periodic cell, on an ideal slab, and a missing molecule repeats in every cell. A real layer has a range of gaps, and boundaries and dirt, and can spread aside to make room. A co-reactant can also change it, as by hydrolysing a silane's remaining ligands. So these numbers don't say whether a real film grows. No barrier in a layer has been checked against a measurement. Forty cases on layers were searched again, from another seed and with twice the effort. In r²SCAN+rVV10, 76 bound states moved by 0.06 eV on average (5% of the binding), and three were lower by 0.2 to 0.9 eV. 126 reactions' tops moved by 0.15 eV (13% of their mean distance from the gas's level): 12 were lower by 0.2 to 1.3 eV, and 14 higher by 0.2 to 1.0. So the fastest rate at 250 °C moved over a hundredfold on 17 of 75 faces. Both searches share their potentials and their rules for sites, and can miss the same path. These are calculated steps on ideal slabs, and no forecast of whether or where a film grows, even where the methods agree. A rule that we built on such steps called 22 of 50 published cases of selective deposition rightly (44%), where always saying “no selectivity” gets 25."], "members": [{"member": "AcOH [acetic acid]", "r²SCAN+rVV10": -0.63, "rev-vdW-DF2": -0.46, "optB88-vdW": -0.75}, {"member": "Si(nPr)(OMe)₃ [trimethoxy(propyl)silane]", "r²SCAN+rVV10": -0.69, "rev-vdW-DF2": -0.6, "optB88-vdW": -0.89}, {"member": "hexyne [3-hexyne]", "r²SCAN+rVV10": -0.85, "rev-vdW-DF2": -0.73, "optB88-vdW": -1.07}]}, {"quantity": "the energy of the fastest reaction's top on the full layer, from the reactants, in eV"}, {"quantity": "the whole precursor's adsorption energy on the layer with one molecule missing, in eV", "methods_and_checks": ["Plane-wave PAW DFT on slabs in the DFT code. Learned potentials proposed the structures, r²SCAN+rVV10 converged them, and any other method is a single point on those. Energies have no zero-point terms. Each member has the fastest of its searched reactions, by transition-state theory at 250 °C and 10 Pa, so the sort can change along the series. A product can fall back until its by-product leaves, or until a further step uses it up, which is assumed to take a second. An H atom that splits off an arriving molecule on a metal is assumed not to return. The layer is one packing in a small periodic cell, on an ideal slab, and a missing molecule repeats in every cell. A real layer has a range of gaps, and boundaries and dirt, and can spread aside to make room. A co-reactant can also change it, as by hydrolysing a silane's remaining ligands. So these numbers don't say whether a real film grows. No barrier in a layer has been checked against a measurement. Forty cases on layers were searched again, from another seed and with twice the effort. In r²SCAN+rVV10, 76 bound states moved by 0.06 eV on average (5% of the binding), and three were lower by 0.2 to 0.9 eV. 126 reactions' tops moved by 0.15 eV (13% of their mean distance from the gas's level): 12 were lower by 0.2 to 1.3 eV, and 14 higher by 0.2 to 1.0. So the fastest rate at 250 °C moved over a hundredfold on 17 of 75 faces. Both searches share their potentials and their rules for sites, and can miss the same path. These are calculated steps on ideal slabs, and no forecast of whether or where a film grows, even where the methods agree. A rule that we built on such steps called 22 of 50 published cases of selective deposition rightly (44%), where always saying “no selectivity” gets 25."], "members": [{"member": "AcOH [acetic acid]", "r²SCAN+rVV10": -1.15, "rev-vdW-DF2": -0.89, "optB88-vdW": -1.33}, {"member": "Si(nPr)(OMe)₃ [trimethoxy(propyl)silane]", "r²SCAN+rVV10": -1.19, "rev-vdW-DF2": -0.94, "optB88-vdW": -1.35}, {"member": "hexyne [3-hexyne]", "r²SCAN+rVV10": -1.04, "rev-vdW-DF2": -0.86, "optB88-vdW": -1.22}]}, {"quantity": "the energy of the fastest reaction's top on the layer with one molecule missing, from the reactants, in eV"}]}